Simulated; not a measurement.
{"property": "local vibrational modes of a defect", "host": "rutile SnO₂", "formula": "SnO2", "defect": "Si on a site of Sn", "symbol": "Si_Sn", "charge": "0", "space_group_of_the_host": "P4_2/mnm", "series": ["Local modes of an atom on a site of Sn in rutile SnO₂", "Local modes of Si_Sn in rutile SnO₂, by charge", "Local modes of Si_Sn(0) across hosts"], "method": "Every value is calculated by DFT, and not measured, in the plane-wave PAW program VASP 6.6.1, and is in the meta-GGA r²SCAN unless it's under another method's name. The cell has 72 sites, on the lattice of r²SCAN in our DFT code, with one mean-value k-point, a cutoff of 500 eV and the PAW files O_GW_new, Si and Sn_d. Each run began with a rough one in PBEsol. The form and spin that it starts from were the lowest at this charge in HSE06, in a search of many sites, shapes and spins in our DFT code, on an earlier build, in which this charge is stable for some Fermi levels. That leaves out states whose carrier spreads into the host's bands. Such a search misses a lower form in about 4% of cases. r²SCAN relaxed that start, and moved the light atom (Si#1) by ±0.02 Å along three axes. The other force constants began as the perfect supercell's in r²SCAN, with guessed springs for new bonds. Those that a local mode needs were then calculated, by further moves along it, until at least 95% of it lay along calculated moves. That analysis is by our own code. To compare methods, the screened hybrid HSE06 and the GGAs PBEsol and RPBE were each set to relax the defect in that cell, and to move it there along the highest of those modes, up to three (only the highest of a degenerate set), allowing for a small change in their shape. All keep that one lattice. Each method's own would change its values. There is no dispersion term, spin–orbit coupling, temperature or zero-point expansion of the lattice.", "lab_check": "For modes of heavier atoms, r²SCAN passed a check against 45 measured lines in semiconductors, with none in an oxide. It found no mode for one. Its harmonic values of the rest were 2.0% off on average and 9% at worst, and its changes between defects in one host were 8% off, with the right sign in 269 of the 270 that were over 3%. HSE06 was about 2% off, and PBEsol and RPBE 3 to 4% too low. Over both H and heavier atoms, 45 isotope shifts were 4.6% off. Most of the measured lines were read in abstracts, reviews and tables, and no mode in a gap of the host's bands was among them.", "known_error": "In 95 defects in oxides, nitrides and other crystals with wide gaps, a cell of about twice this size changed local modes by 0.5% on average and 2.6% at most, but for one that relaxed otherwise. A 2×2×2 k-mesh changed those of about 120 defects by 0.2% on average and 3% at most. Harder PAW files at 950 eV changed 115 defects' modes by 0.5% on average and 7% at most. Moving every atom changed three defects' by at most 0.2%. A mode near a band's edge can count as local in one cell and not in another, and one can be missed if it's weakly localised, above all in a gap, or if it lies mostly on a displaced neighbour. Under 1,000 cm⁻¹ HSE06's values, which come from its forces, are now and then rough. ", "definitions": "A local mode here lies outside the perfect crystal's phonon bands (over 1% above their top, or in a gap and 2.5% clear of them), and has at least 30% of its kinetic energy on the light atoms and their neighbours. The defect's other atoms may have modes of their own, which are given apart, and only where they were calculated and lie over 2% above the bands. The point group is that of the atoms within about 3 Å of the defect, to 0.05 Å. Modes that it makes degenerate are given as one, at their mean, since the cell's shape and its k-points can split them, and can lower the point group too. Wavenumbers are harmonic unless they're called anharmonic, and are for each element's commonest isotope. Whether a mode shows in infrared absorption or Raman scattering isn't calculated. A light atom's force constants and own wavenumbers are with every other atom held, along its three principal axes, and aren't lines of a spectrum. Its quartiles are those of the wavenumbers among which its kinetic energy along that axis is shared once all atoms move. Inside the host's bands these are rough, since they rest mostly on the perfect crystal's force constants, and are no sharp lines. A small v is a vacancy.", "notes": ["The perfect host's force constants were calculated with the PAW file Sn_d_GW in place of Sn_d."], "structure_in_r²SCAN": {"shape": "One Si lies on a 6-fold site of Sn, with 6 O at 1.85 to 1.88 Å.", "point_group": "D2h", "atoms_Å": {"Si#1": "0.000 0.000 0.000", "O#2": "-0.849 0.859 1.396", "O#3": "0.849 -0.859 -1.396", "O#4": "0.847 -0.865 1.396", "O#5": "-0.848 0.864 -1.396", "O#6": "1.331 1.323 0.003", "O#7": "-1.331 -1.324 -0.003", "O#8": "-0.897 0.917 -4.801"}, "largest_force_left_eV/Å": 0.005}, "electrons_in_r²SCAN": {"net_spin_μB": 0, "least_gap_within_one_spin_at_the_k_point_eV": 2.79, "energies_of_other_net_spins_above_it_unrelaxed_eV": {"2 μB": 2.82}}, "top_of_the_host's_phonon_bands_in_r²SCAN": "774 cm⁻¹, from the force constants of a perfect cell of 120 sites. Those lack the long-range field of the longest longitudinal optical waves, which may lie higher, or in a gap. Without that field a gap among the optical bands can also close, and a mode in it then isn't listed.", "local_modes": [{"r²SCAN_wavenumber_cm⁻¹": 433, "degeneracy": 1, "lies": "in the gap between the host's phonon bands, from 390 to 452 cm⁻¹", "motion": "It's mostly a motion of other atoms, with under a tenth of its kinetic energy on Si#1.", "shares_of_its_kinetic_energy": {"O#7": 0.18, "O#6": 0.18, "O#3": 0.09, "O#2": 0.09, "O#4": 0.07, "O#5": 0.07}, "moves_for_a_longest_of_1": {"O#2": "0.07 -0.12 -0.68", "O#3": "-0.07 0.13 0.70", "O#4": "-0.14 0.17 -0.59", "O#5": "0.12 -0.18 0.59", "O#6": "0.73 0.66 0.01", "O#7": "-0.74 -0.67 -0.02", "O#8": "-0.04 0.04 -0.05"}, "changes_of_bonds_with_those_moves": {"Si#1–O#3": -0.63, "Si#1–O#2": -0.6, "Si#1–O#5": -0.6, "Si#1–O#4": -0.58, "Si#1–O#6": 0.99, "Si#1–O#7": 0.99}, "by_method_cm⁻¹": {"r²SCAN": 433, "HSE06": 421, "PBEsol": 430, "RPBE": 443}, "methods'_range_as_%_of_their_mean": 5.0}, {"r²SCAN_wavenumber_cm⁻¹": 402, "degeneracy": 1, "lies": "in the gap between the host's phonon bands, from 390 to 452 cm⁻¹, but so near them that the longest longitudinal optical waves, which the cell lacks, may reach it", "motion": "It's mostly a motion of other atoms, with under a tenth of its kinetic energy on Si#1.", "shares_of_its_kinetic_energy": {"O#5": 0.2, "O#4": 0.2, "O#2": 0.18, "O#3": 0.18, "O#8": 0.08}, "moves_for_a_longest_of_1": {"O#2": "0.18 -0.10 -0.93", "O#3": "-0.17 0.09 0.93", "O#4": "0.10 -0.20 0.96", "O#5": "-0.08 0.20 -0.98", "O#6": "-0.09 0.05 -0.02", "O#7": "0.07 -0.03 0.01", "O#8": "0.02 0.02 -0.63"}, "changes_of_bonds_with_those_moves": {"Si#1–O#3": -0.84, "Si#1–O#2": -0.82, "Si#1–O#5": 0.86, "Si#1–O#4": 0.87}, "by_method_cm⁻¹": {"r²SCAN": 402, "HSE06": 394, "PBEsol": 402, "RPBE": 410}, "methods'_range_as_%_of_their_mean": 4.0}, {"r²SCAN_wavenumber_cm⁻¹": 400, "degeneracy": 1, "lies": "in the gap between the host's phonon bands, from 390 to 452 cm⁻¹, but so near them that the longest longitudinal optical waves, which the cell lacks, may reach it", "shares_of_its_kinetic_energy": {"Si#1": 0.4, "O#7": 0.07, "O#6": 0.07, "O#3": 0.04, "O#4": 0.04, "O#2": 0.04, "O#5": 0.04}, "moves_for_a_longest_of_1": {"Si#1": "0.71 0.70 -0.02", "O#2": "-0.29 -0.27 -0.03", "O#3": "-0.31 -0.29 -0.02", "O#4": "-0.31 -0.28 -0.01", "O#5": "-0.29 -0.27 -0.02", "O#6": "-0.38 -0.40 -0.02", "O#7": "-0.36 -0.42 -0.02", "O#8": "-0.18 -0.17 0.00"}, "changes_of_bonds_with_those_moves": {"Si#1–O#6": -1.55, "Si#1–O#7": 1.55}, "direction_of_Si#1's_move": "89° from the c axis", "isotopes_in_r²SCAN": [{"change": "³⁰Si in place of ²⁸Si at Si#1", "no_value": "It then mixes with other modes, or no longer counts as local."}], "by_method_cm⁻¹": {"r²SCAN": 400, "HSE06": 392, "PBEsol": 393, "RPBE": 405}, "methods'_range_as_%_of_their_mean": 3.2}], "light_atoms_in_r²SCAN": [{"atom": "Si#1", "neighbours_Å": {"O#3": 1.846, "O#2": 1.846, "O#5": 1.848, "O#4": 1.848, "O#6": 1.877, "O#7": 1.878}, "principal_axes": [{"axis": "-0.02 0.01 1.00", "force_constant_eV/Å²": 22.5, "own_wavenumber_cm⁻¹": 467, "quartiles_cm⁻¹": [370, 450, 510]}, {"axis": "-0.69 0.73 -0.02", "force_constant_eV/Å²": 17.7, "own_wavenumber_cm⁻¹": 414, "quartiles_cm⁻¹": [340, 390, 390]}, {"axis": "0.73 0.69 0.00", "force_constant_eV/Å²": 14.0, "own_wavenumber_cm⁻¹": 369, "quartiles_cm⁻¹": [230, 400, 400]}]}], "bonds_by_method_Å": {"mean from Si#1 to O#3, O#2, O#5, O#4, O#6 and O#7": {"r²SCAN": 1.857, "HSE06": 1.86, "PBEsol": 1.855, "RPBE": 1.851}}, "host_crystal": {"primitive_cell_Å": ["0.0000 0.0000 3.2007", "4.7596 0.0000 0.0000", "0.0000 4.7596 0.0000"], "supercell_matrices": {"72 sites": [[-3, 0, 0], [1, -2, 0], [0, 1, 2]]}}, "run_times": ["r²SCAN relaxation, force constants and local modes, in VASP, in the small cell (72 atoms): 3,004 s on 16 vCPUs (Intel Xeon).", "HSE06 relaxation and displacements, in VASP, in the small cell (72 atoms): 1,917 s on 32 vCPUs (Intel Xeon).", "PBEsol relaxation and displacements, in VASP, in the small cell (72 atoms): 539 s on 16 vCPUs (Intel Xeon).", "RPBE relaxation and displacements, in VASP, in the small cell (72 atoms): 448 s on 16 vCPUs (AMD EPYC).", "r²SCAN single point at another spin, in VASP, in the small cell (72 atoms): 133 s on 16 vCPUs (AMD EPYC)."]}